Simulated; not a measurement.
{"formula": "SrGe2P2", "space_group": "P4_2mc", "property": "infrared spectrum", "method": {"name": "r²SCAN, from the harmonic vibrations at Γ and the Born charges", "program": "dft", "known_error": "In our tests of r²SCAN on 200 measured infrared and Raman lines of 41 crystals, half of the frequencies were within 1.6% and nine in ten within 7%, soft ones worst, but no intensity was compared with a measurement."}, "notes": ["By symmetry, the optical modes are 9B1 + 5B2, seen in Raman spectra alone; 8A1 + 15E, seen in both Raman and infrared spectra; and 5A2, seen in neither.", "Only a few kinds of bond are examined in naming a mode's motion, so it may also stretch others.", "The lines are at their harmonic, transverse frequencies. Stability away from Γ wasn't calculated. Intensities are areas, averaged over directions and for a mole of the formula as it's written. A relative one has the largest as 100, and is null where symmetry forbids the line. Brackets give the direction of the field that is absorbed. Only the main shares of the kinetic energy are given."], "caution": "Some of these results are doubtful; see the notes after them.", "values": {"infrared_active_lines": 23, "strongest_line_cm-1": 353, "its_intensity_km_per_mol": 299, "total_intensity_km_per_mol": 1707, "highest_polar_longitudinal_frequency_cm-1": 380, "lines": [{"frequency_cm-1": 56, "symmetry": "E (⊥ c)", "relative_intensity": 0, "raman_active": true, "kinetic_energy": "Sr 84%"}, {"frequency_cm-1": 63, "symmetry": "E (⊥ c)", "relative_intensity": 13, "raman_active": true, "kinetic_energy": "Sr 93%"}, {"frequency_cm-1": 70, "symmetry": "A1 (∥ c)", "relative_intensity": 0, "raman_active": true, "kinetic_energy": "Sr 99%"}, {"frequency_cm-1": 71, "symmetry": "B2", "relative_intensity": null, "raman_active": true, "kinetic_energy": "P 84%, Ge 16%"}, {"frequency_cm-1": 72, "symmetry": "B1", "relative_intensity": null, "raman_active": true, "kinetic_energy": "Sr 83%, Ge 16%"}, {"frequency_cm-1": 80, "symmetry": "E (⊥ c)", "relative_intensity": 26, "raman_active": true, "kinetic_energy": "Sr 62%, Ge 31%"}, {"frequency_cm-1": 85, "symmetry": "E (⊥ c)", "relative_intensity": 3, "raman_active": true, "kinetic_energy": "Ge 52%, P 29%, Sr 19%"}, {"frequency_cm-1": 86, "symmetry": "A1 (∥ c)", "relative_intensity": 17, "raman_active": true, "kinetic_energy": "Sr 65%, Ge 31%"}, {"frequency_cm-1": 96, "symmetry": "A2", "relative_intensity": null, "raman_active": false, "kinetic_energy": "Ge 57%, P 43%"}, {"frequency_cm-1": 100, "symmetry": "E (⊥ c)", "relative_intensity": 10, "raman_active": true, "kinetic_energy": "Ge 67%, P 27%"}, {"frequency_cm-1": 100, "symmetry": "B1", "relative_intensity": null, "raman_active": true, "kinetic_energy": "Sr 71%, Ge 24%"}, {"frequency_cm-1": 113, "symmetry": "E (⊥ c)", "relative_intensity": 5, "raman_active": true, "kinetic_energy": "Ge 83%, P 15%"}, {"frequency_cm-1": 128, "symmetry": "E (⊥ c)", "relative_intensity": 4, "raman_active": true, "kinetic_energy": "Sr 76%"}, {"frequency_cm-1": 134, "symmetry": "B2", "relative_intensity": null, "raman_active": true, "kinetic_energy": "Ge 62%, P 38%"}, {"frequency_cm-1": 140, "symmetry": "A2", "relative_intensity": null, "raman_active": false, "kinetic_energy": "P 89%"}, {"frequency_cm-1": 147, "symmetry": "B1", "relative_intensity": null, "raman_active": true, "kinetic_energy": "Ge 54%, Sr 41%"}, {"frequency_cm-1": 150, "symmetry": "B2", "relative_intensity": null, "raman_active": true, "kinetic_energy": "Ge 58%, P 42%"}, {"frequency_cm-1": 157, "symmetry": "E (⊥ c)", "relative_intensity": 87, "raman_active": true, "kinetic_energy": "P 53%, Ge 36%"}, {"frequency_cm-1": 159, "symmetry": "A2", "relative_intensity": null, "raman_active": false, "kinetic_energy": "Ge 63%, P 37%"}, {"frequency_cm-1": 165, "symmetry": "E (⊥ c)", "relative_intensity": 2, "raman_active": true, "kinetic_energy": "Ge 45%, P 43%"}, {"frequency_cm-1": 169, "symmetry": "A1 (∥ c)", "relative_intensity": 67, "raman_active": true, "kinetic_energy": "P 69%, Ge 27%"}, {"frequency_cm-1": 175, "symmetry": "E (⊥ c)", "relative_intensity": 0, "raman_active": true, "kinetic_energy": "P 71%, Ge 25%"}, {"frequency_cm-1": 180, "symmetry": "B1", "relative_intensity": null, "raman_active": true, "kinetic_energy": "Ge 76%, P 23%"}, {"frequency_cm-1": 192, "symmetry": "A1 (∥ c)", "relative_intensity": 27, "raman_active": true, "kinetic_energy": "Ge 66%, P 33%"}, {"frequency_cm-1": 209, "symmetry": "B1", "relative_intensity": null, "raman_active": true, "kinetic_energy": "Ge 79%, P 19%", "motion": "stretches Ge–Ge"}, {"frequency_cm-1": 214, "symmetry": "B1", "relative_intensity": null, "raman_active": true, "kinetic_energy": "P 81%, Ge 19%"}, {"frequency_cm-1": 224, "symmetry": "A1 (∥ c)", "relative_intensity": 3, "raman_active": true, "kinetic_energy": "Ge 92%", "motion": "stretches Ge–Ge"}, {"frequency_cm-1": 263, "symmetry": "E (⊥ c)", "relative_intensity": 2, "raman_active": true, "kinetic_energy": "Ge 83%, P 17%", "motion": "stretches Ge–Ge"}, {"frequency_cm-1": 284, "symmetry": "A1 (∥ c)", "relative_intensity": 0, "raman_active": true, "kinetic_energy": "Ge 97%", "motion": "stretches Ge–Ge"}, {"frequency_cm-1": 290, "symmetry": "B1", "relative_intensity": null, "raman_active": true, "kinetic_energy": "Ge 92%", "motion": "stretches Ge–Ge"}, {"frequency_cm-1": 330, "symmetry": "E (⊥ c)", "relative_intensity": 26, "raman_active": true, "kinetic_energy": "P 83%, Ge 17%", "motion": "stretches Ge–P"}, {"frequency_cm-1": 346, "symmetry": "A2", "relative_intensity": null, "raman_active": false, "kinetic_energy": "P 62%, Ge 38%", "motion": "stretches Ge–P"}, {"frequency_cm-1": 346, "symmetry": "B2", "relative_intensity": null, "raman_active": true, "kinetic_energy": "P 72%, Ge 28%", "motion": "stretches Ge–P"}, {"frequency_cm-1": 347, "symmetry": "A1 (∥ c)", "relative_intensity": 0, "raman_active": true, "kinetic_energy": "P 83%, Ge 17%", "motion": "stretches Ge–P"}, {"frequency_cm-1": 348, "symmetry": "E (⊥ c)", "relative_intensity": 17, "raman_active": true, "kinetic_energy": "P 75%, Ge 24%", "motion": "stretches Ge–P"}, {"frequency_cm-1": 350, "symmetry": "B1", "relative_intensity": null, "raman_active": true, "kinetic_energy": "P 78%, Ge 21%", "motion": "stretches Ge–P"}, {"frequency_cm-1": 352, "symmetry": "A1 (∥ c)", "relative_intensity": 65, "raman_active": true, "kinetic_energy": "P 80%, Ge 19%", "motion": "stretches Ge–P"}, {"frequency_cm-1": 353, "symmetry": "E (⊥ c)", "relative_intensity": 100, "raman_active": true, "kinetic_energy": "P 68%, Ge 32%", "motion": "stretches Ge–P"}, {"frequency_cm-1": 356, "symmetry": "A2", "relative_intensity": null, "raman_active": false, "kinetic_energy": "P 69%, Ge 31%", "motion": "stretches Ge–P"}, {"frequency_cm-1": 357, "symmetry": "B2", "relative_intensity": null, "raman_active": true, "kinetic_energy": "P 63%, Ge 37%", "motion": "stretches Ge–P"}, {"frequency_cm-1": 367, "symmetry": "E (⊥ c)", "relative_intensity": 95, "raman_active": true, "kinetic_energy": "P 71%, Ge 29%", "motion": "stretches Ge–P"}, {"frequency_cm-1": 369, "symmetry": "B1", "relative_intensity": null, "raman_active": true, "kinetic_energy": "P 81%, Ge 19%", "motion": "stretches Ge–P"}]}, "structure": {"cell": {"a": 7.532, "c": 8.321}, "sites": [["Sr", "2a", 0, 0, 0], ["Sr", "2c", 0, 0.5, 0.0297], ["Ge", "4e", 0.1655, 0.5, 0.6195], ["Ge", "4e", 0.3301, 0.5, 0.3674], ["P", "8f", 0.2302, 0.2433, 0.7603]], "relaxed_in": "r²SCAN", "starting_structure": "a guess, made by putting other elements into another crystal's structure, and relaxing or resizing it with learned potentials"}, "ground_state": {"method": "r²SCAN", "program": "dft", "energy_above_hull_meV_per_atom": 21, "magnetic_order": "none"}, "notes_on_the_results": {"notes": ["The second strongest line, at 367 cm⁻¹, is 95% as strong as the strongest, so a small error could make them change places.", "The Born charges, as means over directions and each element's atoms, are 2.98 for Sr, 1.07 for Ge and −2.56 for P. A line's dipole needn't follow from the mean Born charges, since their principal values run from 1.72 to 3.61 for Sr, from 0.27 to 1.98 for Ge and from −2.98 to −2.04 for P.", "The remaining notes are on the crystal's structure and ground state.", "At its size, the gap in r²SCAN is typically 20 to 40% too narrow, by our tests, and can be under half the real one."]}, "run_times": {"this_property": ["r²SCAN DFPT Γ-point phonons, permittivity and Born charges with their ground state (20 atoms, 48 k-points, 6×6×6 k-mesh for the density and further k-points of its own for the field's response): 3.0 min on 16 vCPUs (Intel Xeon)."]}}